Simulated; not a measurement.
{"title": "Ordered monolayers of R–SiMe₂(NMe₂) (R = 1H,1H,2H,2H-perfluorodecyl) on β-Si₃N₄(0001) with 6.0 OH and 6.0 NH per nm²", "method": "Plane-wave PAW DFT in VASP 6.6.1, at 0 K with no vibrations. rev-vdW-DF2 relaxed the structures, and r²SCAN+rVV10, optB88-vdW and BEEF-vdW are single points on those. The three vdW-DFs use VASP's recommended PAW datasets at 500 eV, and r²SCAN+rVV10 harder ones at 600 eV. The single points have real-space projectors, a dipole correction and on a metal a finer mesh of k-points than the relaxations. Smearing is Gaussian, of 0.15 eV on a metal and otherwise 0.03, and energies are extrapolated to none. At each density, rigid molecules with extended chains were packed from random starts, the learned potential PET-MAD-S with D3 relaxed and varied the best of those, and DFT relaxed the lowest few. The free molecule is the lowest of up to four conformers, with its chain extended.", "known_errors": "This kind of calculation missed our marks against measured monolayers, each of which was compared at its measured density, or else at the one with the lowest energy per molecule. For 33 layers the change of work function was off by 0.5 to 0.6 eV (69 to 87%, by the functional), mostly too negative, which is about as poor as guessing one value. Only 8 of those were measured from a clean face, and there rev-vdW-DF2 was off by 0.4 eV (56%). The tilts of 22 were off by 23° (109%), mostly too large. The thicknesses of 13 were off by 18%, and the densities of 18 by 19%, both mostly too small. The energies are unchecked. A second, harder search of 55 random layers found a packing over 0.1 eV lower for 3 of them, by up to 0.3 eV (16%). It moved their changes of work function, which depend strongly on the packing, by about 0.14 eV (12%) on average, and by up to 1.6 eV. Finer k-points moved 16 layers' energies by at most 0.02 eV (0.3% on average). The layer is a perfect crystal with at most three molecules in its cell, on a flat face. So small a cell can space the heads unevenly, which overstates a layer's crowding. A real layer has disordered chains, domains and pinholes, and may rebuild the face, as thiolates do on Cu, Ag and Au by binding adatoms. The search started from the stated form of the head, with acidic protons free to move, so another form may be lower. No barrier to forming the layer, or to its falling apart, was calculated. The energies leave out the entropy that a gas loses on binding, and any solvent, so they don't by themselves say which density forms. ", "face": {"name": "β-Si₃N₄(0001) with 6.0 OH and 6.0 NH per nm²", "made": "The slab was cut from the bulk crystal, with five atomic planes. Its lowest layers are held at the bulk's places, and their cut bonds are capped with H. Its top was annealed with the learned potential PET-MAD-S 1.6, and r²SCAN+rVV10 then chose among several forms. It keeps the lattice constants of r²SCAN+rVV10, and was relaxed again in each layer's own cell.", "caveat": "The crystal's own narrow channels run straight through the slab, to its held back. Its lowest empty level lies at its back.", "known_error": "The values are for the face as it was prepared, unless a doubt says otherwise."}, "molecule": {"formula": "C₁₄H₁₆F₁₇NSi", "smiles": "CN(C)[Si](C)(C)CCC(F)(F)C(F)(F)C(F)(F)C(F)(F)C(F)(F)C(F)(F)C(F)(F)C(F)(F)F", "R": "1H,1H,2H,2H-perfluorodecyl"}, "equation": "O–H* + R–SiMe₂(NMe₂) → O–SiMe₂R* + HNMe₂", "notation": "* marks what is on the face, and a negative energy is downhill from the clean face and the gas. A tilt is from the face's normal, and the thickness runs from the clean face's highest atom to each molecule's highest, both other than H, and is averaged over the cell's molecules. The change of work function is that of the vacuum level over the face, against that under the slab. It leaves out band bending.", "layers": [{"molecules_per_nm²": 2.0, "area_per_molecule_Å²": 50.0, "molecules_in_the_cell": 1, "k_points": "3×3", "energy_per_area_in_rev-vdW-DF2_eV_per_nm²": -2.7, "tilt_of_each_tail_degrees": [56], "thickness_Å": 10.0, "gauche_bonds_within_the_cell's_tails": 0, "each_molecule's_bonds_to_the_face_Å": ["Si–O 1.68"], "packings_relaxed_with_the_potential": 80, "DFT's_other_packings_above_it_eV_per_molecule": [0.02, 0.03]}], "structure_of_one_layer": {"molecules_per_nm²": 2.0, "cell_Å": [[6.579, 3.798, 0.0], [-6.579, 3.798, 0.0], [0.0, 0.0, 42.0]], "atoms_Å": ["Si 1.52 2.21 2.20 held", "H 1.97 1.46 1.00 held", "Si 3.91 4.01 2.20 held", "H 4.33 4.77 1.00 held", "Si 1.15 5.18 2.20 held", "H 0.28 5.16 1.00 held", "N 2.19 3.80 2.20 held", "N -0.20 2.39 2.20 held", "H -0.66 2.73 1.36 held", "N -1.97 6.22 2.20 held", "H -2.03 5.66 1.36 held", "N -4.41 2.78 2.20 held", "H -3.89 3.00 1.36 held", "Si -1.52 5.39 3.65 held", "Si -3.91 3.59 3.65 held", "Si -1.15 2.42 3.65 held", "N -2.19 3.80 3.65 held", "N 0.20 5.20 3.65 held", "N 1.97 1.37 3.65 held", "N 4.41 4.82 3.65 held", "Si 1.51 2.21 5.12", "Si 3.92 4.00 5.11", "Si 1.15 5.19 5.11", "N 2.19 3.80 5.14", "N -0.22 2.40 5.12", "N -1.97 6.21 5.11", "N -4.40 2.79 5.11", "Si -1.51 5.39 6.58", "Si -3.93 3.59 6.59", "Si -1.16 2.40 6.59", "N -2.20 3.79 6.69", "N 0.21 5.21 6.56", "N 1.95 1.38 6.59", "N 4.43 4.79 6.58", "Si 1.54 2.20 8.07", "Si 3.88 4.03 8.05", "Si 1.14 5.16 8.04", "N 2.18 3.80 8.18", "N -0.18 2.41 8.04", "H -0.47 3.18 8.66", "N -2.02 6.23 8.01", "H -2.53 5.59 8.63", "N -4.43 2.72 7.97", "H -3.85 2.90 8.79", "O 2.11 1.38 9.36", "O 4.38 4.87 9.38", "H -1.30 1.44 9.22", "O 0.12 5.11 9.35", "H -0.63 5.74 9.20", "Si -4.45 4.92 11.02", "C -6.06 4.11 11.48", "C -2.96 3.84 11.33", "C -4.24 6.55 11.97", "C -5.55 7.13 12.51", "C -5.30 8.24 13.51", "F -4.59 9.27 12.90", "F -4.53 7.79 14.57", "C -6.60 8.84 14.13", "F -7.29 7.81 14.72", "F -7.37 9.34 13.11", "C -6.40 9.96 15.22", "F -6.01 9.36 16.38", "F -5.41 10.82 14.82", "C -7.69 10.82 15.49", "F -8.76 9.98 15.66", "F -7.90 11.60 14.38", "C -7.59 11.76 16.74", "F -7.49 10.98 17.86", "F -6.46 12.52 16.62", "C -8.81 12.73 16.95", "F -9.90 11.98 17.28", "F -9.08 13.40 15.79", "C -8.59 13.82 18.06", "F -8.15 13.21 19.21", "F -7.64 14.70 17.64", "C -9.86 14.65 18.43", "F -9.50 15.61 19.32", "F -10.81 13.88 18.99", "F -10.37 15.26 17.33", "H -6.16 3.13 11.01", "H -6.94 4.72 11.21", "H -6.10 3.96 12.57", "H -2.04 4.33 10.98", "H -3.03 2.85 10.85", "H -2.85 3.66 12.42", "H -3.71 7.29 11.34", "H -3.56 6.32 12.81", "H -6.15 6.37 13.03", "H -6.17 7.55 11.70"]}, "run_times": ["rev-vdW-DF2 relaxation of a molecule in VASP, with the learned potential PET-MAD-S choosing the steps, 4 runs (49 atoms): 867 to 4,683 s each on 32 vCPUs (AMD EPYC).", "single points of a molecule in VASP, in rev-vdW-DF2, optB88-vdW, BEEF-vdW (49 atoms): 1,238 s on 32 vCPUs (AMD EPYC).", "single points of a molecule in VASP, in r²SCAN+rVV10 (49 atoms): 1,118 s on 32 vCPUs (AMD EPYC).", "rev-vdW-DF2 relaxation of a molecule in VASP, with the learned potential PET-MAD-S choosing the steps (10 atoms): 458 s on 8 vCPUs (AMD EPYC).", "single points of a molecule in VASP, in rev-vdW-DF2, optB88-vdW, BEEF-vdW (10 atoms): 708 s on 8 vCPUs (AMD EPYC).", "single points of a molecule in VASP, in r²SCAN+rVV10 (10 atoms): 599 s on 8 vCPUs (AMD EPYC).", "search over packings with the learned potential PET-MAD-S and D3 (89 atoms): 660 s on 16 vCPUs (AMD EPYC).", "rev-vdW-DF2 relaxation in VASP, with the learned potential PET-MAD-S choosing the steps, 3 runs (89 atoms): 453 to 616 s each on 32 vCPUs (AMD EPYC, Intel Xeon).", "rev-vdW-DF2 relaxation in VASP, with the learned potential PET-MAD-S choosing the steps, 2 runs (50 atoms): 471 to 576 s each on 16 vCPUs (AMD EPYC, Intel Xeon).", "single points in VASP, in rev-vdW-DF2, optB88-vdW, BEEF-vdW (89 atoms): 533 s on 32 vCPUs (AMD EPYC).", "single points in VASP, in r²SCAN+rVV10, 2 runs (50 to 89 atoms): 387 to 814 s each on 32 vCPUs (AMD EPYC).", "single points in VASP, in rev-vdW-DF2, with spin (89 atoms): 579 s on 32 vCPUs (AMD EPYC).", "single points in VASP, in rev-vdW-DF2, optB88-vdW, BEEF-vdW (50 atoms): 831 s on 16 vCPUs (AMD EPYC)."]}